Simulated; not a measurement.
{"reaction": "GeCl4 + PH3 → GeCl3PH2 + HCl", "what": "Protolysis in the gas: the PH2 of PH3 takes the place of Cl on Ge, and that leaves with its H.", "about": "One reaction of two uncharged molecules in the gas. The first is a precursor for atomic layer or chemical vapour deposition, a fragment of one or the product of its earlier exchanges, and the other a co-reactant, etchant, by-product or radical that it may meet. Such reactions run where doses overlap, and are only analogues of those on a surface. The reaction was listed by rule, so the same pair may react faster in another way, and its molecules may never have been made. Each is taken as a monomer, though some, such as BH3 and many of Al's, dimerise. Formulas show which atoms are joined, and no multiple bonds.", "method": {"program": "PySCF 2.15.1, in Gaussian basis sets with density fitting. Elements beyond Kr have scalar-relativistic core potentials, and lighter ones no relativity.", "search": "The learned potential OrbMol-v2 searched each molecule's shapes, conformers and spins. It sought the path from random guesses with the bonds half made, and by drawing the free molecules together, and followed each saddle down on both sides. Isomers of one complex are taken to interconvert freely.", "structures": "The lowest few forms of each molecule and the lowest path's saddles were relaxed in ωB97X-D3(BJ), in def2-TZVP with def2-SVP on C and H. So were that path's intermediates, and the reactants' complex and the deepest one where the potential binds them by over 34 kJ/mol, in one whole spin. That functional also gave the harmonic vibrations (by finite differences), the dipoles, the Mayer bond orders and the Hirshfeld charges, whose free atoms are spherical, spin-restricted Hartree–Fock ones.", "energies": "Single points on those structures in def2-TZVPD, with no counterpoise correction. ωB97M-V is the main method, and each molecule has the spin that is lowest in it. Open shells are unrestricted, and so is a singlet saddle, pair's complex or molecule with a partly filled d shell, where ωB97X-D3(BJ) finds that lower. Those states were tested for stability only in that functional, from which the others start. The d⁰ molecules of Cr, Ru and Os were tested too, unless a doubt says otherwise, but are taken as open shells only where all four functionals prefer that by 8 kJ/mol or more, since exact exchange favours it. Other singlet molecules are restricted and untested. r²SCAN has no exact exchange, and usually puts barriers too low. Spin–orbit coupling is left out, but for the levels of free O, OH and halogen atoms, which are from separate first-order PBE0 runs in our DFT code.", "CCSD(T)": "On restricted Hartree–Fock orbitals with a frozen core, in def2-TZVPP, plus MP2's change on going to def2-QZVPP. It isn't extrapolated to a complete basis. Transition metals' outer s and p shells, and the d shells of Ga to Br and In to I, are correlated in these valence bases with no counterpoise correction, which overbinds their saddles and complexes (by up to 26 kJ/mol, or 39%, in a few tests in MP2).", "thermal_terms": "Ideal gases at 1 bar, of rigid rotors with unscaled harmonic vibrations, each in one conformer. The entropy of modes under about 100 cm⁻¹ is damped by Grimme's formula. All the methods share these terms.", "rates": "Transition-state theory from the free reactants over each saddle, with Eckart's tunnelling. That is in series with their meeting, as hard spheres 5 Å across, and with the products' parting, by detailed balance with such a meeting (or for a single product, with its falling apart at kT/h). They're forward rates, in the limit of high pressure, with any complex in a steady state. An error of 10 kJ/mol changes one eightfold at 300 °C. The shared entropies' error can be tenfold too, and isn't in the spread."}, "known_errors": ["Against measurements on small molecules, ωB97M-V missed three of our five marks. Its reaction enthalpies are off by 7 kJ/mol on average (8%) in 27 cases with no transition metal, which passed, and by 20 (24%) in 14 with one, which missed. Its 16 rates of abstraction are off threefold on average, which passed. Its 12 other rates are off twentyfold, and their changes between like cases by 106%, which missed. The worst are its only two of transition metals: Ti(NMe2)4 with NH3 is ten million times too slow, for no known reason, and Fe(CO)4 with H2, which changes spin, 20,000 times too fast. Its 20 activation energies are off by 7 kJ/mol (42%), which missed. In that order CCSD(T), which lacks that Ti case, is off by 6%, 16%, elevenfold, eightfold and 21%. Four more cases have no calculated rate. Nearly all the rates are of silanes and germanes, and none is of Mo, W, Ru, Rh or Ir, nor of an exchange between centres, a silylation, an addition to an oxo or a transfer of O.", "In 47 random cases with a rate, most of them small, a separate search from other random starts gave one over ten times higher in 1 (2%), by 300,000 times, and over ten times lower in 2.", "DFT refines only the potential's lowest saddle for a stage, unless that fails. "], "molecules": {"GeCl4": {"spin": "singlet", "reacting_bonds": ["Ge–Cl 2.11 Å, order 1.12"], "charges_e": ["Ge +0.42"], "dipole_D": 0.0, "symmetry_number": 12}, "PH3": {"spin": "singlet", "reacting_bonds": ["H–P 1.42 Å, order 0.98"], "dipole_D": 0.72, "symmetry_number": 3}, "GeCl3PH2": {"spin": "singlet", "reacting_bonds": ["Ge–P 2.28 Å, order 1.02"], "charges_e": ["Ge +0.35"], "dipole_D": 2.3, "symmetry_number": 1}, "HCl": {"spin": "singlet", "reacting_bonds": ["H–Cl 1.28 Å, order 0.99"], "dipole_D": 1.26, "symmetry_number": 1}}, "reaction_enthalpy_at_298_K_kJ_mol": {"ωB97M-V": 27.3, "PW6B95-D3(BJ)": 25.1, "PBE0-D3(BJ)": 20.5, "r²SCAN-D4": 25.7, "CCSD(T)": 25.6, "range": "6.8 kJ/mol, 27% of their mean size", "signs": "agree"}, "of_which_zero_point_kJ_mol": -1.8, "reaction_entropy_at_298_K_J_mol_K": 17.4, "ωB97M-V_reaction_free_energy_at_1_bar_kJ_mol": {"100 °C": 21.0, "200 °C": 19.3, "300 °C": 17.5, "400 °C": 15.6}, "paths": [{"whole_spin": "singlet", "tries": 192, "path": "The lowest found. A lower one may exist.", "stages": [{"saddle_between": "the reactants' complex and the products' complex, by descents in DFT", "imaginary_mode_cm-1": "966i", "enthalpy_over_the_free_reactants_at_298_K_kJ_mol": {"ωB97M-V": 153.3, "PW6B95-D3(BJ)": 140.0, "PBE0-D3(BJ)": 125.3, "r²SCAN-D4": 125.5, "CCSD(T)": 155.3, "range": "30.0 kJ/mol, 21% of their mean size", "signs": "agree"}, "of_which_zero_point_kJ_mol": 1.6, "entropy_at_298_K_J_mol_K": -128.5, "parting": ["Ge–Cl 2.95 Å, order 0.28", "H–P 1.49 Å, order 0.71"], "forming": ["Ge–P 2.30 Å, order 0.86", "H–Cl 1.82 Å, order 0.26"], "other_bonds_between_the_two": ["Cl–P 2.82 Å, order 0.23"], "charge_on_the_first_reactants_atoms_e": -0.36, "structure_Å": "Cl 0.00 0.00 0.00; Ge 1.78 -0.47 -1.01; Cl 1.74 -2.21 -2.20; Cl 3.17 -0.94 0.58; Cl 0.43 0.78 -3.31; P 2.89 1.27 -2.02; H 4.26 1.28 -1.65; H 2.39 2.42 -1.39; H 2.20 1.19 -3.34"}]}], "rates": {"°C": [100, 200, 300, 400], "log10_rate_constant_cm3_per_molecule_and_s": {"ωB97M-V": [-34.4, -29.8, -26.8, -24.7], "PW6B95-D3(BJ)": [-32.5, -28.4, -25.6, -23.6], "PBE0-D3(BJ)": [-30.5, -26.7, -24.3, -22.5], "r²SCAN-D4": [-30.5, -26.8, -24.3, -22.5], "CCSD(T)": [-34.6, -30.0, -27.0, -24.8], "range": [4.1, 3.3, 2.7, 2.3]}, "ωB97M-V_log10_chance_per_collision": [-25.0, -20.5, -17.5, -15.4], "ωB97M-V_limited_at_300_°C_by": "a saddle", "ωB97M-V_tunnelling_factor_at_the_highest_saddle": [1.9, 1.5, 1.3, 1.2]}, "run_times": ["search over shapes, conformers and spins, with the learned potential OrbMol-v2, 4 runs (2 to 7 atoms): 10 to 20 s each on 4 vCPUs (AMD EPYC, Intel Xeon).", "ωB97X-D3(BJ) relaxations and vibrations, and single points in four functionals, in PySCF, 2 runs (5 to 7 atoms): 176 to 295 s each on 8 vCPUs (AMD EPYC).", "ωB97X-D3(BJ) relaxations and vibrations, and single points in four functionals, in PySCF, 2 runs (2 to 4 atoms): 8 to 21 s each on 4 vCPUs (AMD EPYC).", "search for a reaction's path, with the learned potential OrbMol-v2, 2 runs (9 atoms): 208 to 306 s each on 16 vCPUs (AMD EPYC).", "ωB97X-D3(BJ) saddle search and vibrations, and single points in four functionals, in PySCF (9 atoms): 1,872 s on 8 vCPUs (AMD EPYC).", "CCSD(T) in a triple-zeta basis, and MP2 in that and a quadruple-zeta one, in PySCF (9 atoms): 1,004 s on 16 vCPUs (AMD EPYC).", "CCSD(T) in a triple-zeta basis, and MP2 in that and a quadruple-zeta one, in PySCF, 2 runs (5 to 7 atoms): 247 to 519 s each on 8 vCPUs (AMD EPYC).", "CCSD(T) in a triple-zeta basis, and MP2 in that and a quadruple-zeta one, in PySCF, 2 runs (2 to 4 atoms): 4 to 7 s each on 4 vCPUs (AMD EPYC)."]}